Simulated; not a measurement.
{"formula": "Li2CaSnS4", "space_group": "I-42m", "property": "band gap", "method": {"name": "HSE06, without phonons or spin–orbit coupling, but for the values that name the coupling", "program": "dft", "known_error": "In our tests on 150 semiconductors to which it gave 1 to 4 eV, HSE06 missed the measured gap by 0.3 eV on average, and was up to about 1 eV too narrow in ionic ones."}, "notes": ["The change that spin–orbit coupling makes to the gap is from HSE06 made self-consistent with it.", "Coordinates of k are in the reciprocal axes of the conventional cell."], "values": {"band_gap_eV": 3.51, "gap_type": "indirect", "valence_top_at": "zone-boundary point k = (0, 0, 1)", "conduction_bottom_at": "Γ", "least_direct_gap_eV": 3.68, "least_direct_gap_at": "zone-boundary point k = (0, 0, 1)", "band_gap_with_spin_orbit_eV": 3.51, "least_direct_gap_with_spin_orbit_eV": 3.68}, "structure": {"cell": {"a": 6.497, "c": 8.165}, "sites": [["Li", "4d", 0, 0.5, 0.25], ["Ca", "2a", 0, 0, 0], ["Sn", "2b", 0, 0, 0.5], ["S", "8i", 0.2177, 0.2177, 0.3389]], "relaxed_in": "r²SCAN", "starting_structure": "a guess, made by putting other elements into a structure that a learned potential had relaxed, and scaling its cell"}, "ground_state": {"method": "r²SCAN", "program": "dft", "energy_above_hull_meV_per_atom": 40, "band_gap_eV": 2.96, "band_gap_with_spin_orbit_eV": 2.96, "magnetic_order": "none"}, "run_times": {"this_property": ["HSE06 single point with band energies, 2 runs (8 atoms): 7 s (3×3×3 k-mesh, bands at 1 k-point) and 18 s (75 k-points, bands at 5 k-points) on 16 vCPUs (Intel Xeon).", "HSE06+SOC single point with band energies (8 atoms, 3×3×3 k-mesh, bands at 1 k-point): 19 s on 16 vCPUs (Intel Xeon).", "Together these used 12 vCPU-minutes."]}}